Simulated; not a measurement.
{"film": "amorphous InGaZnO₄ (cooled at 3 K/ps)", "defect": "one added F", "series": "Added F atoms in amorphous InGaZnO₄ (cooled at 3 K/ps), from site to site", "method": "Plane-wave PAW DFT in our DFT code, at the one k-point (¼, ¼, ¼) and at the film's own fixed lattice. r²SCAN found the structures, with the middle of a smooth cutoff at 330 eV in the searches and then at 540 eV. HSE06, DD-PBE0 and HISS are single points at those structures, at 510 eV. DD-PBE0 has 1/ε∞ = 0.275 of exact exchange, by the film's calculated ε∞, and HISS is a double range-separated hybrid. An even number of electrons was relaxed without spin, and then tested for a lower magnetic state in r²SCAN, but not in the hybrids. \"HSE06, relaxed\" is no single point, but has each structure converged again in HSE06. At each charge DFT relaxed starting structures about the site. Where a first round of those gave a form of the wanted sort, with an even number of electrons, a learned potential proposed more. The lowest form of that sort was taken, which needn't be the lowest in the cell. Where hops were searched, it then settled, step by step, into any lower minimum that it reaches with its charge kept, either over less than 0.2 eV or, if that minimum is no hop away, by a way no higher than its lowest hop. The film wasn't annealed about it. Only the ion F⁻ was searched, between the film's atoms or in the place of an O that it pushes out. The first starts lay within about 3.5 Å of the chosen O, and were followed wherever they relaxed to. A hop moves the defect by over 1.5 Å, or changes which anions are bonded to each other. It keeps its charge all the way, and in r²SCAN has a barrier back of at least 0.15 eV. Ways on which the charge leaves for a band weren't aimed at, and don't count. A move of under 2.5 Å counts only if the ion both loses a metal and gains one. Changing places with an O was hardly searched. A hop may only cross the void that it's in, and leaving that can take several times as much, so the lowest doesn't show how mobile it is. A hop's barrier is r²SCAN's highest saddle over the start, with no zero-point energy or correction for images. Where it has several, those within 0.1 eV of that one were tested too, and some lower ones, as where its prefactor is large. Its rate adds the waiting time over any of them that lengthens the wait by a quarter or more in some method. An untested one may still be the slowest. A rate is along that one way, and counts no time in any minimum but the start. A hop's end may fall further. A single hop may be undone, so these aren't the activation energies of diffusion. Climbing-image nudged elastic bands (NEBs) ran towards the likeliest neighbouring minima. A saddle was sought at each hump, and any that converged was relaxed down both sides, until saddles, or NEBs with no hump, joined the two ends, or a few rounds had run. The lowest hops found are given, with each sort of end in turn. Rates are from harmonic transition-state theory with quantum modes and no thermal expansion, times Skodje and Truhlar's tunnelling factor for a parabolic barrier. A prefactor is one saddle's rate divided by exp(−barrier/kT), so it includes the zero-point energy, which the barrier leaves out. Every method's rate has r²SCAN's prefactor, in which any other mode within 15 cm⁻¹ of zero counts as 15. The modes are the whole cell's, at the lower cutoff. Structures and charges are r²SCAN's. A way that was still unjoined after a few rounds of NEBs was dropped, unless those put it under every joined hop, in which case more were run. In, Ga and Zn count as bonded to O, F or N within 2.65, 2.35 and 2.5 Å, and to Cl within 0.35 more. Two anions are bonded within 2.1 Å, or 2.3 with Cl. A metal's count of O leaves out an added O₂. Its bond to O is broken or made if it passes that length by 0.15 Å on both sides.", "film's_making": "The film is modelled by 8 cubic, periodic and stoichiometric cells of 168 atoms, with no surface and no hydrogen of their own. A learned potential cooled each from a melt, at 3 K/ps from 1,900 to 700 K, at no pressure. r²SCAN relaxed the cells to zero pressure, though a cube keeps a shear stress of about 1 GPa, and aged them: it put a vacancy (neutral, and +2) or a proton at each O, or a hydride beside each metal atom, relaxed, undid that and relaxed again, and kept any form that was over 0.04 eV lower with no O–O or metal–metal bond. A wider search can still find lower ones. A sputtered or ALD film isn't made so, and its structure may differ.", "known_errors": "At 14 sites of seven such defects in two compositions, r²SCAN's search was repeated with about twice the starts and paths. Two, of F and Cl in an O's place, found lower starts and hadn't ended. Of the others' 14 lowest barriers, eight stayed within 0.05 eV, and six fell, by 3 to 23%, so a lower hop is often missed. Converged again in cells four times as large, in r²SCAN at the lower cutoff, 13 barriers moved by 0.06 eV (root mean square; 4% of their mean), and one of them by about 20%. Another, which moves 26 atoms, didn't converge there. At the same structures, 94 r²SCAN barriers, none of them O₂'s, differed in VASP by 0.05 eV (root mean square; 4% of their mean), and the oxide ion's by 9%. Against the RPA at the same structures, 131 barriers of F, Cl, N₂ and the oxide ion differed by 8% in r²SCAN, 4% in HSE06, 5% in DD-PBE0 and 14% in HISS (root mean squares, over their mean of 1.3 eV). These defects' prefactors weren't tested, and nor was the harmonic approximation.", "lab_check": "We know of no measured barrier or rate that is surely this defect's, so these values are unchecked.", "cell": {"atoms": "In24 Ga24 Zn24 O96", "side_Å": 12.9, "film's_density_g/cm³": 5.88}, "site": "cell 6, site 148, an O that was chosen at random, apart from its cell's others", "charges": [{"charge": "−1", "start": {"it_is": "a fluoride ion", "its_anions": [{"atom": "F", "its_metals_(and_how_many_O_each_has)": "Zn at 2.06 Å (4 O), Zn at 2.08 Å (3 O)", "Bader_charge_e": -0.81}]}, "search": "21 relaxations at neighbouring places, 15 NEBs and 25 saddles, some of which may be the same", "hops": [{"hop": "F moves to another place", "its_move_Å": 3.62, "its_metals": {"kept": "Zn", "lost": "Zn", "gained": "InZn"}, "saddles_on_the_way": 1, "film's_change": {"furthest_move": "F by 3.62 Å", "move_over_0.5_Å": "1 F, 1 Zn, 4 O and 1 In", "bonds_broken": "2 In–O and 2 Zn–O", "bonds_made": "1 In–O, 1 Ga–O and 2 Zn–O"}, "saddle": {"its_unstable_mode_moves_most": "F", "its_anions": [{"atom": "F", "its_metals_(and_how_many_O_each_has)": "Zn at 1.96 Å (3 O), Zn at 2.00 Å (3 O)", "Bader_charge_e": -0.8}], "atoms_within_3.5_Å_of_the_moving_F_xyz": "F 0.00 0.00 0.00; Zn -0.52 1.82 -0.50; Zn 0.47 -1.06 1.63; O -1.33 -1.82 1.13; Zn -1.45 -2.13 -0.82; O 0.45 2.51 0.91; O -0.26 1.42 -2.31; O -0.10 -1.75 -2.22; O 1.72 -2.26 0.78; In 1.87 -1.94 -1.29; O 2.56 0.00 -1.59; O 0.14 0.38 2.99; In -2.85 -0.55 1.77; Ga 0.00 2.22 2.64", "imaginary_wavenumber_cm⁻¹": 58}, "end": {"it_is": "a fluoride ion", "its_anions": [{"atom": "F", "its_metals_(and_how_many_O_each_has)": "Zn at 1.92 Å (3 O), In at 2.23 Å (4 O), Zn at 2.44 Å (4 O)", "Bader_charge_e": -0.79}]}, "end_over_the_start_eV": {"r²SCAN": 0.06, "HSE06": -0.02, "DD-PBE0": -0.04, "HISS": -0.14, "HSE06, relaxed": -0.02}, "barrier_eV": {"r²SCAN": 0.84, "HSE06": 0.76, "DD-PBE0": 0.74, "HISS": 0.64, "HSE06, relaxed": 0.77}, "barrier's_range_across_methods": {"eV": 0.2, "percent_of_their_mean": 26}, "zero-point_change_eV": 0.04, "rates": {"100 °C": {"prefactor_THz": 0.29, "log10_of_the_rate_per_second": {"r²SCAN": 0.1, "HSE06": 1.1, "DD-PBE0": 1.4, "HISS": 2.8, "HSE06, relaxed": 1.1}, "range_in_decades": 2.7}, "250 °C": {"prefactor_THz": 0.37, "log10_of_the_rate_per_second": {"r²SCAN": 3.5, "HSE06": 4.2, "DD-PBE0": 4.4, "HISS": 5.4, "HSE06, relaxed": 4.2}, "range_in_decades": 1.9}, "400 °C": {"prefactor_THz": 0.41, "log10_of_the_rate_per_second": {"r²SCAN": 5.3, "HSE06": 5.9, "DD-PBE0": 6.0, "HISS": 6.8, "HSE06, relaxed": 5.9}, "range_in_decades": 1.5}}}, {"hop": "F changes places with an O", "its_move_Å": 3.01, "its_metals": {"kept": "none", "lost": "Zn2", "gained": "In2"}, "saddles_on_the_way": 2, "film's_change": {"furthest_move": "F by 3.01 Å", "move_over_0.5_Å": "1 F and 1 O", "bonds_broken": "1 In–O", "bonds_made": "1 Zn–O"}, "saddle": {"its_unstable_mode_moves_most": "O", "its_anions": [{"atom": "F", "its_metals_(and_how_many_O_each_has)": "In at 2.10 Å (4 O), In at 2.20 Å (6 O), In at 2.52 Å (5 O)", "Bader_charge_e": -0.8}], "moving_O's_metals": "Zn at 1.91 Å (4 O), Zn at 2.05 Å (5 O), In at 2.09 Å (6 O), Zn at 2.44 Å (4 O)", "atoms_within_3.5_Å_of_the_moving_O_xyz": "O 0.00 0.00 0.00; Zn -0.56 0.51 1.75; Zn -1.73 -0.35 -1.04; In 1.42 -0.37 -1.49; O -2.04 1.19 0.43; Zn -0.74 2.28 -0.50; F 2.27 -0.98 0.45; O -0.57 -0.11 -2.65; Zn -1.38 -2.26 1.06; O -1.68 -2.40 -0.92; O 2.08 1.59 -1.75; O -1.09 -1.27 2.68; O 1.14 -2.39 -2.10", "imaginary_wavenumber_cm⁻¹": 144}, "end": {"it_is": "a fluoride ion", "its_anions": [{"atom": "F", "its_metals_(and_how_many_O_each_has)": "In at 2.09 Å (4 O), In at 2.23 Å (5 O)", "Bader_charge_e": -0.81}]}, "end_over_the_start_eV": {"r²SCAN": 0.67, "HSE06": 0.69, "DD-PBE0": 0.69, "HISS": 0.67, "HSE06, relaxed": 0.69}, "barrier_eV": {"r²SCAN": 1.18, "HSE06": 1.15, "DD-PBE0": 1.12, "HISS": 1.02, "HSE06, relaxed": 1.15}, "barrier's_range_across_methods": {"eV": 0.16, "percent_of_their_mean": 14}, "zero-point_change_eV": 0.06, "rates": {"100 °C": {"prefactor_THz": 0.16, "log10_of_the_rate_per_second": {"r²SCAN": -4.7, "HSE06": -4.3, "DD-PBE0": -3.9, "HISS": -2.6, "HSE06, relaxed": -4.4}, "range_in_decades": 2.1}, "250 °C": {"prefactor_THz": 0.22, "log10_of_the_rate_per_second": {"r²SCAN": 0.0, "HSE06": 0.3, "DD-PBE0": 0.6, "HISS": 1.5, "HSE06, relaxed": 0.2}, "range_in_decades": 1.5}, "400 °C": {"prefactor_THz": 0.26, "log10_of_the_rate_per_second": {"r²SCAN": 2.6, "HSE06": 2.8, "DD-PBE0": 3.0, "HISS": 3.8, "HSE06, relaxed": 2.8}, "range_in_decades": 1.2}}}], "barriers_of_the_other_hops_that_were_found,_in_r²SCAN_at_the_lower_cutoff_eV": [1.29, 1.38, 1.47], "notes": ["r²SCAN's search also met a minimum 0.28 eV under the start, with the defect 4.7 Å away and 2 of the atoms moved by over 0.5 Å."]}], "note_on_the_runs": "A run of rough relaxations has up to four, with the time of all and the steps of the longest.", "run_times": ["rough r²SCAN relaxations of a search, in our DFT code, 6 runs (169 atoms): 247 to 881 s each on 4 vCPUs (AMD EPYC, Intel Xeon).", "rough r²SCAN bands, with their saddles and descents, in our DFT code, 15 runs (169 atoms): 418 to 5,460 s each on 4 vCPUs (AMD EPYC, Intel Xeon).", "r²SCAN saddle search and single point, in our DFT code, 2 runs (169 atoms): 268 to 578 s each on 8 vCPUs (AMD EPYC, Intel Xeon).", "single points in HSE06, DD-PBE0, HISS, with the search for lower states, in our DFT code, 4 runs (169 atoms): 43 to 72 s each on one H100.", "HSE06 saddle search and single point, in our DFT code, 2 runs (169 atoms): 27 to 34 s each on one H100.", "r²SCAN relaxation and single point, in our DFT code, 2 runs (169 atoms): 373 to 452 s each on 8 vCPUs (Intel Xeon).", "HSE06 relaxation and single point, in our DFT code, 2 runs (169 atoms): 42 to 50 s each on one H100.", "the whole cell's rough r²SCAN force constants, by finite differences, in our DFT code, 3 runs (169 atoms): 207 to 220 s each on one H100."]}